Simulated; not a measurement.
{"film": "amorphous In–Ga–Zn oxide (In:Ga:Zn = 2:1:2)", "defect": "one H in an oxygen vacancy", "series": "Single H atoms in oxygen vacancies in amorphous In–Ga–Zn oxide (In:Ga:Zn = 2:1:2), from site to site", "method": "Plane-wave PAW DFT in our DFT code, at the one k-point (¼, ¼, ¼) and at the film's own fixed lattice. r²SCAN found the structures, with the middle of a smooth cutoff at 330 eV in the searches and then at 540 eV. HSE06, DD-PBE0 and HISS are single points at those structures, at 510 eV. DD-PBE0 has 1/ε∞ = 0.265 of exact exchange, by the film's calculated ε∞, and HISS is a double range-separated hybrid. An even number of electrons was relaxed without spin, and then tested for a lower magnetic state in r²SCAN, but in the hybrids only at saddles with a narrow gap. \"HSE06, relaxed\" is no single point, but has each structure converged again in HSE06. At each charge DFT relaxed starting structures about the site, and for a full shell that stayed there a learned potential proposed more. The lowest form at the site was taken, which needn't be the lowest in the cell. Where hops were searched, it then settled, step by step, into any lower minimum that it reaches with its electrons kept, either over less than 0.2 eV or, if that minimum is no hop away, by a way no higher than its lowest hop. Values are for the settled form unless they say otherwise. Only forms with the H on metal were searched, and a hydroxyl beside trapped electrons may lie lower. Further electrons count as the defect's if a metal within 4.2 Å of the H has a good share of them, so their trap may be a new bond beside it. Some starts at −1 moved metals or an O by 1 to 3 Å to make room for one, and how fast such a form arises is unknown. The learned potential followed up only the first round of those starts, and only where that gave a new or lower form. A hop moves an O or H by over 1.5 Å to another site, or changes what an H is bonded to. It keeps any trapped electrons at every minimum and saddle on its way, and in r²SCAN has a barrier back of at least 0.15 eV. Its barrier is r²SCAN's highest saddle over the start, with no zero-point energy or correction for images. Where it has several, those within 0.1 eV of that one were tested too, and some lower ones, as where its prefactor is large. Its rate adds the waiting time over any of them that lengthens the wait by a quarter or more in some method. An untested one may still be the slowest. A rate is along that one way, and counts no time in any minimum but the start. A hop's end may fall further. A single hop may be undone, so these aren't the activation energies of diffusion. Climbing-image nudged elastic bands (NEBs) ran towards the likeliest neighbouring minima. A saddle was sought at each hump, and any that converged was relaxed down both sides, until saddles, or NEBs with no hump, joined the two ends, or a few rounds had run. The lowest hops found are given, with each sort of end in turn. Rates are from harmonic transition-state theory with quantum modes and no thermal expansion, times Skodje and Truhlar's tunnelling factor for a parabolic barrier. A prefactor is one saddle's rate divided by exp(−barrier/kT), so it includes the zero-point energy, which the barrier leaves out. Every method's rate has r²SCAN's prefactor, in which any other mode within 15 cm⁻¹ of zero counts as 15. The modes are the whole cell's, at the lower cutoff. Structures and charges are r²SCAN's. In, Ga and Zn count as bonded to O within 2.65, 2.35 and 2.5 Å, and to H within 2.45, 2.2 and 2.25. A bond to O is broken or made if it passes that by 0.15 Å on both sides. Coordinates are in Å from the O, the vacant site, the H or the middle of two H.", "film's_making": "The film is modelled by 7 cubic, periodic and stoichiometric cells of 161 atoms, with no surface and no hydrogen of their own. A learned potential cooled each from a melt, at 10 K/ps from 1,900 to 700 K, at no pressure. 1 more of this film's cells was dropped for beginning to crystallise. r²SCAN relaxed the cells to zero pressure, though a cube keeps a shear stress of about 1 GPa, and aged them: it put a vacancy (neutral, and +2) or a proton at each O, or a hydride beside each metal atom, relaxed, undid that and relaxed again, and kept any form that was over 0.04 eV lower with no O–O or metal–metal bond. A wider search can still find lower ones. A sputtered or ALD film isn't made so, and its structure may differ.", "known_errors": "At 34 sites r²SCAN's search was repeated with twice the effort and another seed. Of their 50 lowest barriers, 37 stayed within 0.05 eV. The rest moved by a median of 24%, and three several-fold, mostly as the defect began in another form. At the full cutoff and with opposite finite differences, 12 hops' r²SCAN prefactors moved by 0.08 of a decade (root mean square; 20%), but the harmonic approximation itself wasn't tested. Converged again in cells eight times as large, in r²SCAN at the lower cutoff, 61 barriers moved by 0.10 eV (root mean square; 12% of their mean), and most where the defect rearranges the film widely. Nine more had saddles whose filled level lay over r²SCAN's conduction edge or within 0.3 eV of it, and at least four of those ionised. Even with their electrons kept at the defect, the nine fell by 25% on average (17% in HSE06 at those structures), and two by over 75%. At the same structures, 31 r²SCAN barriers differed in VASP by 0.05 eV (root mean square; 6%). Against the RPA at the same structures, 36 barriers of defects with H were on average 12% lower in r²SCAN, and 7 to 8% in HSE06 and DD-PBE0, while HISS's scattered by 12%. For 24 of bare vacancies, the root mean square difference was 5% in HSE06 and DD-PBE0, 10% in r²SCAN and 14% in HISS.", "lab_check": "We found no measured barrier or rate that is known to be this defect's, so these values are unchecked. Models of films' anneals and transistors' drift that were built on like calculations have missed their tests against measurements.", "cell": {"atoms": "In28 Ga14 Zn28 O91", "side_Å": 12.69, "film's_density_g/cm³": 6.03}, "site": "cell 7, site 105 (In2Zn), an O that was chosen at random, apart from its cell's others", "charges": [{"charge": "+1", "start": {"vacant_O_site_in_the_perfect_film": {"its_metals_(and_how_many_O_each_has)": "Zn at 1.98 Å (4 O), In at 2.08 Å (5 O), In at 2.09 Å (6 O)", "Bader_charge_e": -1.29, "electron's_potential_energy_over_the_mean_at_O_eV": 0.25}, "hydrogen_is": "H on metal", "hydrogen": [{"nearest_O_Å": 2.648, "its_metals": "In at 1.76 Å (4 O)", "Bader_charge_e": -0.39}]}, "search": "36 relaxations at neighbouring places, 22 NEBs and 21 saddles", "hops": [{"hop": "H moves among the metals", "saddles_on_the_way": 1, "H_moves_Å": [3.49], "film's_change": {"furthest_move": "O by 1.02 Å", "move_over_0.5_Å": "1 O", "bonds_broken": "1 In–O and 1 Zn–O"}, "saddle": {"its_unstable_mode_moves_most": "H", "hydrogen": [{"nearest_O_Å": 2.259, "its_metals": "In at 1.76 Å (4 O), In at 2.12 Å (6 O)", "Bader_charge_e": -0.38}], "atoms_within_3.5_Å_of_the_moving_H_xyz": "H 0.00 0.00 0.00; In 0.08 1.56 0.81; In 1.01 -1.79 -0.50; O -1.32 -1.78 -0.46; O 2.26 -0.10 0.55; Zn 0.38 0.98 -2.19; O -2.08 1.21 0.82; Zn -2.33 -0.83 0.91; O 0.64 -0.93 -2.42; O 1.41 2.09 -0.94; O -1.17 -1.11 2.48; O -1.61 1.25 -2.26; In -1.86 -0.97 -2.32; Ga 2.97 1.15 -0.60; O 1.54 -2.58 1.37; Zn -2.76 1.88 -0.90", "imaginary_wavenumber_cm⁻¹": 114}, "end": {"hydrogen_is": "H on metal", "hydrogen": [{"nearest_O_Å": 2.414, "its_metals": "In at 1.91 Å (5 O), Zn at 2.01 Å (4 O), In at 2.02 Å (5 O)", "Bader_charge_e": -0.46}]}, "end_over_the_start_eV": {"r²SCAN": 1.02, "HSE06": 1.09, "DD-PBE0": 1.11, "HISS": 1.27, "HSE06, relaxed": 1.05}, "barrier_eV": {"r²SCAN": 1.24, "HSE06": 1.27, "DD-PBE0": 1.28, "HISS": 1.38, "HSE06, relaxed": 1.25}, "barrier's_range_across_methods": {"eV": 0.14, "percent_of_their_mean": 11}, "zero-point_change_eV": -0.01, "rates": {"100 °C": {"prefactor_THz": 3.8, "log10_of_the_rate_per_second": {"r²SCAN": -4.2, "HSE06": -4.5, "DD-PBE0": -4.7, "HISS": -6.1, "HSE06, relaxed": -4.3}, "range_in_decades": 1.9, "H's_rate_over_D's": 1.0}, "250 °C": {"prefactor_THz": 4.0, "log10_of_the_rate_per_second": {"r²SCAN": 0.6, "HSE06": 0.4, "DD-PBE0": 0.3, "HISS": -0.7, "HSE06, relaxed": 0.5}, "range_in_decades": 1.4, "H's_rate_over_D's": 1.0}, "400 °C": {"prefactor_THz": 4.1, "log10_of_the_rate_per_second": {"r²SCAN": 3.3, "HSE06": 3.1, "DD-PBE0": 3.1, "HISS": 2.3, "HSE06, relaxed": 3.2}, "range_in_decades": 1.1, "H's_rate_over_D's": 1.0}}}, {"hop": "from H on metal to a hydroxyl", "saddles_on_the_way": 1, "H_moves_Å": [2.63], "film's_change": {"furthest_move": "Zn by 0.61 Å", "move_over_0.5_Å": "2 Zn and 1 O", "bonds_broken": "2 In–O and 2 Ga–O", "bonds_made": "1 In–O and 3 Zn–O"}, "saddle": {"its_unstable_mode_moves_most": "H", "hydrogen": [{"nearest_O_Å": 1.44, "next_O_Å": 2.61, "between_those_O_Å": 3.05, "nearest_O's_metals": "Ga at 1.88 Å (4 O), Zn at 2.02 Å (5 O), Zn at 2.11 Å (5 O)", "its_metals": "In at 2.00 Å (3 O)", "Bader_charge_e": 0.08}], "atoms_within_3.5_Å_of_the_moving_H_xyz": "H 0.00 0.00 0.00; O 0.68 -1.08 0.66; In -0.74 1.28 -1.35; Ga 1.90 -1.16 -0.76; Zn 1.67 0.08 1.99; O 1.09 -0.55 -2.31; O 2.73 0.41 0.13; O -2.55 -1.41 -0.03; Zn -0.94 2.16 1.91; O -2.37 1.75 0.75; Ga -1.33 -2.75 -0.16; O 0.25 -2.85 -1.15; O 0.51 1.38 2.76; Ga -3.00 0.06 1.04", "imaginary_wavenumber_cm⁻¹": 1221}, "end": {"hydrogen_is": "a hydroxyl", "hydrogen": [{"nearest_O_Å": 0.969, "next_O_Å": 2.59, "between_those_O_Å": 2.59, "nearest_O's_metals": "Ga at 1.93 Å (4 O), Zn at 2.02 Å (5 O), Zn at 2.11 Å (5 O)", "Bader_charge_e": 0.58}], "trapped_electrons": {"of_the_highest_filled_level": "In with 4 O has 30% (and gains 0.91 e), Zn with 3 O has 9% (and gains 0.14 e)", "closest_of_those_metals": "In–Zn at 2.91 Å, against 3.15 in the perfect film"}}, "end_over_the_start_eV": {"r²SCAN": 0.3, "HSE06": 0.29, "DD-PBE0": 0.32, "HISS": 0.53, "HSE06, relaxed": 0.28}, "barrier_eV": {"r²SCAN": 1.28, "HSE06": 1.38, "DD-PBE0": 1.42, "HISS": 1.74, "HSE06, relaxed": 1.38}, "barrier's_range_across_methods": {"eV": 0.46, "percent_of_their_mean": 32}, "zero-point_change_eV": -0.12, "rates": {"100 °C": {"prefactor_THz": 410.0, "log10_of_the_rate_per_second": {"r²SCAN": -2.6, "HSE06": -4.0, "DD-PBE0": -4.5, "HISS": -8.9, "HSE06, relaxed": -4.0}, "range_in_decades": 6.3, "H's_rate_over_D's": 3.4}, "250 °C": {"prefactor_THz": 120.0, "log10_of_the_rate_per_second": {"r²SCAN": 1.8, "HSE06": 0.8, "DD-PBE0": 0.4, "HISS": -2.7, "HSE06, relaxed": 0.8}, "range_in_decades": 4.5, "H's_rate_over_D's": 2.1}, "400 °C": {"prefactor_THz": 74.0, "log10_of_the_rate_per_second": {"r²SCAN": 4.3, "HSE06": 3.6, "DD-PBE0": 3.3, "HISS": 0.8, "HSE06, relaxed": 3.5}, "range_in_decades": 3.5, "H's_rate_over_D's": 1.7}}}, {"hop": "from H on metal to a hydroxyl", "saddles_on_the_way": 1, "H_moves_Å": [1.74], "film's_change": {"furthest_move": "Zn by 0.48 Å", "bonds_broken": "2 In–O and 1 Zn–O", "bonds_made": "1 In–O and 1 Zn–O"}, "saddle": {"its_unstable_mode_moves_most": "H", "hydrogen": [{"nearest_O_Å": 1.301, "next_O_Å": 2.59, "between_those_O_Å": 3.0, "nearest_O's_metals": "Ga at 2.03 Å (4 O), Zn at 2.22 Å (4 O), Ga at 2.22 Å (5 O), In at 2.42 Å (6 O)", "its_metals": "In at 2.17 Å (3 O)", "Bader_charge_e": 0.16}], "atoms_within_3.5_Å_of_the_moving_H_xyz": "H 0.00 0.00 0.00; O 1.12 -0.55 0.37; In -1.79 0.46 -1.13; Zn 0.03 -1.16 2.19; Ga 0.43 -2.40 -0.63; O -0.29 -1.50 -2.10; In 2.18 1.47 -0.46; O -0.59 -2.58 0.96; Ga 0.54 -0.12 -3.06; O -0.80 0.31 2.98; O 1.89 0.94 -2.44; Ga 2.97 -0.94 1.11; Zn -2.19 1.22 2.17; O 0.91 3.18 -0.32", "imaginary_wavenumber_cm⁻¹": 1383}, "end": {"hydrogen_is": "a hydroxyl", "hydrogen": [{"nearest_O_Å": 0.979, "next_O_Å": 2.91, "between_those_O_Å": 2.99, "nearest_O's_metals": "Ga at 1.93 Å (4 O), Ga at 2.10 Å (5 O), Zn at 2.31 Å (4 O)", "Bader_charge_e": 0.55}], "trapped_electrons": {"of_the_highest_filled_level": "In with 3 O has 29% (and gains 0.92 e)"}}, "end_over_the_start_eV": {"r²SCAN": 0.99, "HSE06": 1.01, "DD-PBE0": 1.04, "HISS": 1.25, "HSE06, relaxed": 0.99}, "barrier_eV": {"r²SCAN": 1.43, "HSE06": 1.54, "DD-PBE0": 1.58, "HISS": 1.86, "HSE06, relaxed": 1.49}, "barrier's_range_across_methods": {"eV": 0.43, "percent_of_their_mean": 27}, "zero-point_change_eV": -0.11, "rates": {"100 °C": {"prefactor_THz": 8800.0, "log10_of_the_rate_per_second": {"r²SCAN": -3.3, "HSE06": -4.8, "DD-PBE0": -5.4, "HISS": -9.1, "HSE06, relaxed": -4.2}, "range_in_decades": 5.8, "H's_rate_over_D's": 4.3}, "250 °C": {"prefactor_THz": 2200.0, "log10_of_the_rate_per_second": {"r²SCAN": 1.6, "HSE06": 0.5, "DD-PBE0": 0.1, "HISS": -2.6, "HSE06, relaxed": 1.0}, "range_in_decades": 4.1, "H's_rate_over_D's": 2.3}, "400 °C": {"prefactor_THz": 1300.0, "log10_of_the_rate_per_second": {"r²SCAN": 4.4, "HSE06": 3.6, "DD-PBE0": 3.3, "HISS": 1.2, "HSE06, relaxed": 3.9}, "range_in_decades": 3.2, "H's_rate_over_D's": 1.9}}, "notes": ["Its prefactor is unusually large, as the modes are much softer at the saddle. The harmonic rate may be too high."]}]}], "note_on_the_runs": "A run of rough relaxations has up to four, with the time of all and the steps of the longest.", "run_times": ["rough r²SCAN relaxations of a search, in our DFT code, 9 runs (161 atoms): 360 to 783 s each on 8 vCPUs (AMD EPYC, Intel Xeon).", "rough r²SCAN bands, with their saddles and descents, in our DFT code, 22 runs (161 atoms): 78 to 1,502 s each on 8 vCPUs (AMD EPYC).", "r²SCAN saddle search and single point, in our DFT code, 3 runs (161 atoms): 175 to 578 s each on 8 vCPUs (AMD EPYC, Intel Xeon).", "single points in HSE06, DD-PBE0, HISS, with the search for lower states, in our DFT code, 6 runs (161 atoms): 35 to 38 s each on one H200.", "HSE06 saddle search and single point, in our DFT code, 3 runs (161 atoms): 25 to 42 s each on one H200.", "r²SCAN relaxation and single point, in our DFT code, 3 runs (161 atoms): 162 to 241 s each on 8 vCPUs (AMD EPYC, Intel Xeon).", "HSE06 relaxation and single point, in our DFT code, 3 runs (161 atoms): 20 to 21 s each on one H200.", "the whole cell's rough r²SCAN force constants, by finite differences, in our DFT code, 4 runs (161 atoms): 153 to 169 s each on one H200."]}